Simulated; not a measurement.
{"formula": "CaRh5Sb2", "space_group": "Immm", "property": "Bader charges", "method": {"name": "r²SCAN, with Bader's analysis of the density", "program": "our DFT code", "known_error": "In our tests on over 100 crystals, our DFT code's and VASP's mean charges of an element differed by 0.01 e in the median, and by about 0.3 e at most, in perchlorates, where our DFT code's match a calculation with all the electrons."}, "notes": ["Sites are numbered by element in the order of the structure's list, and are given only where an element's atoms differ by 0.05 e or more.", "A Bader charge is not an oxidation state: in a salt it's usually smaller, and in an alloy it also counts how the atoms share the space.", "Our own script averages the atoms' charges, and gives any maximum of the density on a bond between two like atoms of a non-metal or metalloid to those atoms.", "Electrons between the atoms, as in an electride, count as an atom's unless the density has a maximum there.", "The values leave out spin–orbit coupling."], "structure": {"cell": {"a": 3.913, "b": 7.231, "c": 10.327}, "sites": [["Ca", "2a", 0, 0, 0], ["Rh", "2d", 0.5, 0, 0.5], ["Rh", "8l", 0, 0.1921, 0.3641], ["Sb", "4j", 0.5, 0, 0.2525]], "relaxed_in": "r²SCAN", "starting_structure": "a guess, made by putting other elements into a known structure and scaling its cell"}, "values": {"mean_charges_e": {"Ca": 1.43, "Rh": -0.45, "Sb": 0.4}, "charges_of_unlike_sites_e": {"Rh1": -0.32, "Rh2": -0.48}, "mean_basin_volumes_Å3": {"Ca": 13.9, "Rh": 18.8, "Sb": 19.1}}, "ground_state": {"method": "r²SCAN", "program": "our DFT code", "energy_above_hull_meV_per_atom": 123, "magnetic_order": "none"}, "run_times": {"this_property": ["Our DFT code, r²SCAN single point with Bader charges (8 atoms, 640 k-points): 27 s on 4 vCPUs (AMD EPYC)."]}}